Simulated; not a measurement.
{"material": "P2/c ScTaO₄(110) on P-4m2 AlInAs₂(100) [zincblende (110)]", "family": "junctions of semiconductors and insulators", "design": {"substrate": "AlInAs2", "film": "ScTaO4", "fit": 1}, "method": "One abrupt interface between two stoichiometric slabs in vacuum, at 0 K, with the film strained to the substrate. Indices are on the axes of each space group's standard setting. Each crystal was relaxed beforehand in r²SCAN+rVV10 in VASP. The learned potential PET-MAD ranked its faces and endings, and with D3 chose the arrangement, and but for magnetic metals and some other magnets set the film's thinning and inner displacements and each slab's far face, which DFT holds as they are. r²SCAN+rVV10 in our DFT code (PAW, 480 eV, dipole correction) relaxed up to 6 Å on each side of the interface, and the same atoms of each slab alone, for up to three pairs of endings. The values are those of the pair with the highest work of separation less the cost of its two cuts, which is the potential's less what the bare slabs gain in DFT. Band edges are those of the unstrained bulk crystals in HSE06, plus any spin–orbit shift from r²SCAN in VASP, lined up by the atoms' potentials in each slab's middle, and followed to the interface along any field there.", "check_against_measurements": {"summary": "The valence offsets were compared with published measurements on 103 pairs, whatever face was measured, and the conduction offsets on 40, many of them derived from measured gaps. They were 0.91 and 0.93 eV off (root mean square). Half of the valence offsets were within 0.38 eV, but 19 missed by over 1 eV, and the worst by 3.9 eV. Sorted afterwards, those with a face that is said to be made neutral by a partly filled plane, or with a warning of a field, did no better than predicting no change, and those with a gap of over 6 eV were about 1.2 eV off. The work and the dipole are unchecked. About a fifth of the library was added after this comparison: most of its magnets, ordered alloys and semimetals, every crystal of over 24 atoms, and those with Pr, Nd or a noble gas.", "properties": {"valence offset": {"bar": "missed, with a mean error in a change of 0.92 eV, against a bar of 0.35 and 1.76 for predicting no change", "least_change_taken_as_resolved": "0.95 eV"}, "conduction offset": {"bar": "missed, with a mean error in a change of 0.70 eV, against a bar of 0.35 and 1.42 for predicting no change", "least_change_taken_as_resolved": "0.95 eV"}}}, "warnings": ["Under this face, AlInAs₂'s ordered cell has planes with unlike shares of In and Al, where a random alloy's are alike. So its bare levels and the values belong to this ordering and ending, and needn't be the alloy's.", "AlInAs₂ is a small ordered cell, which stands for a crystal whose mixed atoms are usually disordered. Its gap and band edges may differ from a random one's by a few tenths of an eV.", "Nothing tests how far the two crystals would react in time, or whether this interface could be grown. Other faces, endings or oxygen contents can give very different values."], "caution": "Some of these results are doubtful; see the notes after them.", "substrate": {"formula": "AlInAs2", "space_group": "P-4m2", "lattice_lengths_A": [4.14, 4.14, 5.898], "face": "(100)", "cells_in_the_ending": 1, "outer_planes_before_relaxing": "AlAs, InAs at 2.1 Å", "on_the_relaxed_bare_face": "each element's outermost atom lies at a depth of 0.0 Å for As, 0.8 Å for Al and 2.2 Å for In", "hse06_gap_eV": 1.4, "r2scan_rvv10_gap_without_spin_orbit_coupling_eV": 1.22, "spin_orbit_coupling_included": true, "bare_ionisation_energy_eV": 5.44, "bare_electron_affinity_eV": 4.05}, "film": {"formula": "ScTaO4", "space_group": "P2/c", "lattice_lengths_A": [4.803, 5.675, 5.108], "face": "(110)", "cells_in_the_ending": 1, "outer_planes_before_relaxing": "ScTaO₂, O₂ at 0.8 Å, O₂ at 2.0 Å, ScTaO₂ at 2.7 Å", "on_the_relaxed_bare_face": "each element's outermost atom lies at a depth of 0.0 Å for O, 0.7 Å for Sc and 0.8 Å for Ta", "note": "The lattice lengths are the unstrained crystal's, and the bare levels the strained film's.", "hse06_gap_eV": 5.79, "r2scan_rvv10_gap_without_spin_orbit_coupling_eV": 4.66, "spin_orbit_coupling_included": true, "bare_ionisation_energy_eV": 8.17, "bare_electron_affinity_eV": 2.38}, "fit": "2 cells of ScTaO₄(110) on 3 of AlInAs₂(100), with [1-10] along [011], in 73.3 Å² and 192 atoms; the film is strained by −0.4% and −3.2% in the plane and +1.8% along its normal", "values": {"valence_offset_eV": -4.05, "conduction_offset_eV": 0.35, "work_of_separation_J_per_m2": 0.91, "shortest_distance_across_A": 1.82, "interface_dipole_eV": -1.31, "alignment": "straddling (type I), with the lower conduction edge in AlInAs₂ and the higher valence edge in AlInAs₂"}, "standard_errors": {}, "definitions": {"valence_offset_eV": "The film's valence edge less the substrate's.", "conduction_offset_eV": "The film's conduction edge less the substrate's.", "work_of_separation_J_per_m2": "The energy to part the interface into two relaxed slabs, with the film still strained.", "shortest_distance_across_A": "The shortest distance between an atom of the substrate and one of the film.", "interface_dipole_eV": "How far joining raises the film's levels against the substrate's, from where a common vacuum level puts them."}, "search": ["the learned potential PET-MAD, with D3's dispersion, relaxed 32 placings of 2 pairs of endings, and has a work of separation of 0.94 J/m² for this one", "AlInAs₂ ends, before relaxing and in one cell of its face, in AlAs, InAs at 2.1 Å", "ScTaO₄ ends, before relaxing and in one cell of its face, in ScTaO₂, O₂ at 0.8 Å, O₂ at 2.0 Å, ScTaO₂ at 2.7 Å", "AlInAs₂'s indices are on its ordered cell's axes, and its (100) is the (110) face of its parent zincblende"], "other_endings": ["in the same DFT with AlInAs₂ ending in InAs, AlAs at 2.1 Å, which ranks 0.47 J/m² behind: valence offset −3.12 eV, conduction offset +1.27 eV, dipole −0.28 eV and work of separation 0.44 J/m², with a bare ionisation energy of 5.33 eV for AlInAs₂ and O–In nearest across (its joined cell's furthest atom, of O, moved 0.61 Å)"], "bonding": "shortest distance across 1.82 Å (O–Al, the film's atom first); contacts within 1.17 times their covalent radii and 0.7 Å of both atoms' shortest: O–Al 5.5 per nm² at 1.82–1.95 Å, Ta–As 1.4 per nm² at 2.57 Å, Sc–As 4.1 per nm² at 2.80–3.11 Å", "structure": {"cell_A": [[4.14, 5.898, 0.0], [-8.28, 5.898, 0.0], [0.0, 0.0, 56.0]], "symbols": "In As Al As In As Al As In As Al As In As Al As In As Al As In As Al As In As Al As In As Al As In As Al As In As Al As In As Al As In As Al As In As Al As In As Al As In As Al As In As Al As In As Al As In As Al As O O Sc Ta O O O O Ta Sc O O O O Sc Ta O O O O Ta Sc O O O O Sc Ta O O O O Ta Sc O O O O Sc Ta O O O O Sc Ta O O O O Sc Ta O O O O Ta Sc O O O O Sc Ta O O O O Ta Sc O O O O Sc Ta O O O O Ta Sc O O O O Sc Ta O O O O Ta Sc O O O O Sc Ta O O O O Sc Ta O O O O Sc Ta O O O O Ta Sc O O", "substrate_atoms": 72, "positions_from_the_learned_potential_A": [[-4.14, 5.46, 7.21], [-2.07, 9.97, 6.56], [-2.07, 8.85, 8.74], [-4.14, 7.5, 8.8], [-4.14, 5.88, 10.9], [-2.07, 10.16, 10.86], [-2.07, 8.85, 12.94], [-4.14, 7.5, 12.94], [-4.14, 5.9, 15.01], [-2.07, 10.2, 15.01], [-2.07, 8.85, 17.08], [-4.14, 7.5, 17.08], [-4.14, 5.9, 19.15], [-2.07, 10.2, 19.15], [-2.07, 8.85, 21.22], [-4.14, 7.5, 21.22], [-4.14, 5.9, 23.29], [-2.07, 10.2, 23.29], [-2.04, 8.84, 25.33], [-4.11, 7.52, 25.36], [-3.97, 6.0, 27.52], [-6.07, 4.42, 27.28], [-2.02, 8.97, 29.27], [-4.03, 7.68, 29.53], [-4.14, 11.36, 7.21], [2.07, 4.08, 6.56], [-6.21, 8.85, 8.74], [0.0, 1.6, 8.8], [-4.14, 11.78, 10.9], [2.07, 4.27, 10.86], [2.07, 2.95, 12.94], [0.0, 1.6, 12.94], [0.0, 0.0, 15.01], [2.07, 4.3, 15.01], [2.07, 2.95, 17.08], [0.0, 1.6, 17.08], [0.0, 0.0, 19.15], [2.07, 4.3, 19.15], [2.07, 2.95, 21.22], [0.0, 1.6, 21.22], [0.0, 0.0, 23.29], [2.07, 4.3, 23.29], [-6.19, 8.84, 25.36], [-0.0, 1.64, 25.33], [-4.1, 11.75, 27.33], [2.06, 4.37, 27.35], [-6.17, 8.84, 29.33], [0.07, 1.66, 29.27], [-0.0, 5.46, 7.21], [-2.07, 4.08, 6.56], [-2.07, 2.95, 8.74], [0.0, 7.5, 8.8], [0.0, 5.88, 10.9], [-2.07, 4.27, 10.86], [-2.07, 2.95, 12.94], [0.0, 7.5, 12.94], [-0.0, 5.9, 15.01], [-2.07, 4.3, 15.01], [-2.07, 2.95, 17.08], [0.0, 7.5, 17.08], [-0.0, 5.9, 19.15], [-2.07, 4.3, 19.15], [-2.07, 2.95, 21.22], [0.0, 7.5, 21.22], [-0.0, 5.9, 23.29], [-2.07, 4.3, 23.29], [-2.12, 2.94, 25.4], [-0.02, 7.44, 25.38], [-0.16, 5.78, 27.44], [-2.17, 4.1, 27.55], [-2.55, 2.76, 29.79], [-0.3, 7.1, 29.64], [-2.52, 4.29, 49.39], [-0.13, 6.72, 49.44], [-3.45, 2.58, 48.76], [-1.13, 5.34, 48.65], [0.03, 4.0, 48.26], [-1.09, 9.03, 48.16], [-1.69, 6.08, 47.01], [-2.46, 2.29, 46.99], [-1.6, 9.46, 46.44], [-3.62, 6.48, 46.37], [-3.21, 8.51, 46.15], [-3.94, 4.49, 46.11], [-0.53, 8.16, 45.33], [-1.19, 4.1, 45.26], [-0.71, 6.16, 45.04], [-2.85, 3.24, 45.0], [-6.23, 4.46, 44.52], [-2.7, 6.37, 44.4], [-3.41, 3.75, 43.29], [0.08, 5.68, 43.19], [-3.3, 6.91, 42.7], [-5.4, 3.96, 42.68], [-4.93, 5.99, 42.45], [-1.47, 7.85, 42.41], [-2.21, 5.67, 41.56], [1.25, 7.52, 41.53], [-2.43, 3.66, 41.3], [-0.39, 6.61, 41.27], [-3.77, 7.84, 40.79], [-4.42, 3.87, 40.69], [-0.94, 7.14, 39.56], [-1.59, 3.18, 39.45], [-4.97, 4.4, 38.97], [-2.93, 7.36, 38.95], [-2.46, 9.39, 38.72], [-3.14, 5.35, 38.68], [-3.88, 3.17, 37.83], [-0.42, 5.02, 37.79], [0.04, 7.06, 37.56], [-2.06, 4.11, 37.54], [-5.44, 5.34, 37.06], [-1.95, 7.27, 36.96], [-2.63, 4.69, 35.86], [0.8, 6.63, 35.66], [-4.67, 4.8, 35.26], [-2.59, 7.79, 35.3], [-4.19, 6.8, 35.04], [-0.76, 8.67, 35.13], [-1.69, 6.66, 33.86], [-1.9, 2.46, 34.11], [-1.59, 4.58, 33.96], [0.46, 7.81, 33.86], [-3.4, 8.66, 33.25], [-3.56, 4.18, 33.51], [-0.61, 8.35, 32.34], [-0.75, 4.28, 32.14], [-4.56, 4.52, 31.83], [-2.48, 7.48, 31.92], [-1.95, 9.91, 30.81], [-3.24, 4.22, 30.63], [-6.66, 7.24, 49.39], [-4.27, 9.67, 49.44], [-7.59, 5.53, 48.76], [-5.27, 8.29, 48.65], [-4.11, 6.95, 48.26], [3.05, 6.08, 48.16], [-5.83, 9.03, 47.01], [-6.6, 5.24, 46.99], [2.54, 6.51, 46.44], [0.52, 3.53, 46.37], [0.93, 5.56, 46.15], [0.2, 1.54, 46.11], [3.61, 5.22, 45.33], [-5.33, 7.04, 45.26], [-4.85, 9.11, 45.04], [-6.99, 6.19, 45.0], [-2.09, 1.52, 44.52], [1.44, 3.42, 44.4], [-7.55, 6.7, 43.29], [-4.06, 8.63, 43.19], [0.84, 3.96, 42.7], [-1.26, 1.01, 42.68], [-0.79, 3.04, 42.45], [2.67, 4.9, 42.41], [-6.35, 8.62, 41.56], [-2.89, 10.47, 41.53], [-6.57, 6.61, 41.3], [-4.53, 9.56, 41.27], [0.37, 4.89, 40.79], [-0.28, 0.92, 40.69], [-5.08, 10.09, 39.56], [-5.73, 6.13, 39.45], [-0.83, 1.46, 38.97], [1.21, 4.41, 38.95], [1.68, 6.44, 38.72], [1.0, 2.4, 38.68], [-8.02, 6.12, 37.83], [-4.56, 7.97, 37.79], [-4.1, 10.01, 37.56], [-6.2, 7.06, 37.54], [-1.3, 2.39, 37.06], [2.19, 4.32, 36.96], [-6.65, 7.5, 35.76], [-3.29, 9.53, 35.68], [-0.33, 1.91, 35.28], [1.66, 4.91, 35.26], [0.05, 3.96, 35.04], [3.48, 5.82, 34.92], [-5.66, 9.55, 34.08], [-6.17, 5.24, 33.74], [-5.54, 7.47, 33.68], [-3.87, 10.52, 33.64], [1.04, 6.03, 33.28], [0.75, 1.81, 33.09], [3.67, 5.28, 32.11], [-4.37, 6.38, 32.22], [-0.03, 2.66, 31.62], [1.8, 5.76, 31.48], [-1.86, 1.93, 31.34], [1.54, 3.75, 30.87]], "relaxed_positions_A": [[-4.14, 5.46, 7.21], [-2.07, 9.97, 6.56], [-2.07, 8.85, 8.74], [-4.14, 7.5, 8.8], [-4.14, 5.88, 10.9], [-2.07, 10.16, 10.86], [-2.07, 8.85, 12.94], [-4.14, 7.5, 12.94], [-4.14, 5.9, 15.01], [-2.07, 10.2, 15.01], [-2.07, 8.85, 17.08], [-4.14, 7.5, 17.08], [-4.14, 5.9, 19.15], [-2.07, 10.2, 19.15], [-2.07, 8.85, 21.22], [-4.14, 7.5, 21.22], [-4.14, 5.9, 23.29], [-2.07, 10.2, 23.29], [-2.04, 8.85, 25.33], [-4.11, 7.52, 25.37], [-3.97, 6.0, 27.5], [-6.08, 4.45, 27.29], [-2.04, 8.97, 29.25], [-4.04, 7.67, 29.55], [-4.14, 11.36, 7.21], [2.07, 4.08, 6.56], [-6.21, 8.85, 8.74], [0.0, 1.6, 8.8], [-4.14, 11.78, 10.9], [2.07, 4.27, 10.86], [2.07, 2.95, 12.94], [0.0, 1.6, 12.94], [0.0, 0.0, 15.01], [2.07, 4.3, 15.01], [2.07, 2.95, 17.08], [0.0, 1.6, 17.08], [0.0, 0.0, 19.15], [2.07, 4.3, 19.15], [2.07, 2.95, 21.22], [0.0, 1.6, 21.22], [0.0, 0.0, 23.29], [2.07, 4.3, 23.29], [-6.2, 8.85, 25.36], [-0.02, 1.64, 25.34], [-4.13, 11.74, 27.3], [2.04, 4.35, 27.38], [-6.2, 8.82, 29.36], [0.04, 1.6, 29.34], [-0.0, 5.46, 7.21], [-2.07, 4.08, 6.56], [-2.07, 2.95, 8.74], [0.0, 7.5, 8.8], [0.0, 5.88, 10.9], [-2.07, 4.27, 10.86], [-2.07, 2.95, 12.94], [0.0, 7.5, 12.94], [0.0, 5.9, 15.01], [-2.07, 4.3, 15.01], [-2.07, 2.95, 17.08], [0.0, 7.5, 17.08], [0.0, 5.9, 19.15], [-2.07, 4.3, 19.15], [-2.07, 2.95, 21.22], [0.0, 7.5, 21.22], [0.0, 5.9, 23.29], [-2.07, 4.3, 23.29], [-2.13, 2.94, 25.39], [-0.04, 7.43, 25.4], [-0.16, 5.77, 27.45], [-2.17, 4.1, 27.56], [-2.49, 2.73, 29.78], [-0.29, 7.1, 29.67], [-2.5, 4.28, 49.42], [-0.12, 6.71, 49.47], [-3.44, 2.57, 48.78], [-1.12, 5.33, 48.68], [0.04, 3.99, 48.28], [-1.07, 9.03, 48.18], [-1.67, 6.07, 47.04], [-2.45, 2.28, 47.01], [-1.59, 9.45, 46.47], [-3.61, 6.47, 46.4], [-3.2, 8.5, 46.18], [-3.92, 4.48, 46.13], [-0.52, 8.16, 45.35], [-1.18, 4.09, 45.29], [-0.7, 6.15, 45.06], [-2.84, 3.23, 45.03], [-6.22, 4.46, 44.55], [-2.68, 6.37, 44.43], [-3.4, 3.74, 43.32], [0.09, 5.67, 43.21], [-3.28, 6.9, 42.73], [-5.39, 3.95, 42.71], [-4.92, 5.98, 42.48], [-1.46, 7.84, 42.44], [-2.2, 5.66, 41.59], [1.26, 7.52, 41.55], [-2.41, 3.65, 41.32], [-0.38, 6.61, 41.3], [-3.75, 7.83, 40.82], [-4.41, 3.86, 40.72], [-0.92, 7.13, 39.58], [-1.58, 3.17, 39.48], [-4.95, 4.4, 39.0], [-2.92, 7.35, 38.97], [-2.45, 9.38, 38.74], [-3.13, 5.34, 38.71], [-3.87, 3.16, 37.86], [-0.41, 5.01, 37.82], [0.06, 7.05, 37.59], [-2.05, 4.1, 37.57], [-5.42, 5.33, 37.08], [-1.94, 7.26, 36.98], [-2.62, 4.69, 35.9], [0.82, 6.62, 35.71], [-4.66, 4.8, 35.27], [-2.57, 7.79, 35.31], [-4.18, 6.8, 35.07], [-0.73, 8.67, 35.17], [-1.64, 6.66, 33.92], [-1.89, 2.48, 34.18], [-1.58, 4.6, 33.98], [0.48, 7.8, 33.9], [-3.35, 8.65, 33.3], [-3.55, 4.2, 33.53], [-0.56, 8.34, 32.37], [-0.75, 4.3, 32.17], [-4.53, 4.49, 31.84], [-2.46, 7.53, 31.86], [-1.94, 9.81, 30.86], [-3.21, 4.19, 30.64], [-6.64, 7.23, 49.42], [-4.26, 9.66, 49.47], [-7.58, 5.52, 48.78], [-5.26, 8.28, 48.68], [-4.1, 6.94, 48.28], [3.06, 6.08, 48.18], [-5.81, 9.02, 47.04], [-6.59, 5.23, 47.01], [2.55, 6.5, 46.47], [0.53, 3.52, 46.4], [0.94, 5.55, 46.18], [0.22, 1.53, 46.13], [3.62, 5.21, 45.35], [-5.32, 7.04, 45.29], [-4.84, 9.1, 45.06], [-6.98, 6.18, 45.03], [-2.08, 1.51, 44.55], [1.46, 3.42, 44.43], [-7.53, 6.69, 43.32], [-4.05, 8.62, 43.21], [0.85, 3.95, 42.73], [-1.25, 1.0, 42.71], [-0.78, 3.04, 42.48], [2.68, 4.89, 42.44], [-6.34, 8.61, 41.59], [-2.88, 10.47, 41.55], [-6.55, 6.6, 41.32], [-4.52, 9.55, 41.3], [0.39, 4.88, 40.82], [-0.27, 0.92, 40.72], [-5.06, 10.08, 39.58], [-5.72, 6.12, 39.48], [-0.81, 1.45, 39.0], [1.22, 4.4, 38.97], [1.69, 6.43, 38.74], [1.01, 2.39, 38.71], [-8.01, 6.11, 37.86], [-4.55, 7.96, 37.82], [-4.08, 10.0, 37.59], [-6.18, 7.05, 37.57], [-1.28, 2.38, 37.08], [2.2, 4.31, 36.98], [-6.64, 7.51, 35.81], [-3.27, 9.53, 35.72], [-0.3, 1.92, 35.27], [1.67, 4.91, 35.27], [0.06, 3.97, 35.07], [3.5, 5.83, 34.95], [-5.63, 9.53, 34.12], [-6.16, 5.27, 33.79], [-5.51, 7.45, 33.65], [-3.86, 10.51, 33.68], [1.09, 6.01, 33.33], [0.75, 1.83, 33.16], [3.69, 5.26, 32.15], [-4.34, 6.37, 32.23], [-0.05, 2.67, 31.68], [1.82, 5.74, 31.49], [-1.87, 1.93, 31.45], [1.54, 3.72, 30.92]], "largest_force_eV_per_A": 0.071}, "notes_on_the_results": {"warnings": ["The joined cell has rearranged, moving an atom of O in ScTaO₄ by 2.3 Å, and another search could end elsewhere.", "The crystals have begun to react or mix, and the values include that. These atoms have lost at least half of their shortest bonds to their own crystal, and are bonded to the other: 2 O of ScTaO₄ (from Sc to Al)."]}, "run_times": ["structure search with the learned potential PET-MAD and D3 (192 atoms): 371 s on 16 vCPUs (Intel Xeon).", "r²SCAN+rVV10 potentials and edges of a bulk crystal in our DFT code, 2 runs (4 to 12 atoms): 4 to 5 s each on 16 vCPUs (AMD EPYC).", "HSE06 band edges of a bulk crystal in our DFT code, 2 runs (4 to 12 atoms): 7 to 11 s each on 16 vCPUs (AMD EPYC).", "r²SCAN+rVV10 relaxation of a slab in our DFT code, 5 runs (72 to 192 atoms): 42 to 991 s each on 16 vCPUs (AMD EPYC).", "r²SCAN+rVV10 single point of a slab in our DFT code, 5 runs (72 to 192 atoms): 43 to 309 s each on 16 vCPUs (AMD EPYC, Intel Xeon)."]}